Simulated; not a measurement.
{"material": "P6₃/mmc Mg(0001) on P-3m1 ZrS₂(0001)", "family": "metals on semiconductors and insulators", "design": {"substrate": "ZrS2", "film": "Mg", "fit": 1}, "method": "One abrupt interface between two stoichiometric slabs in vacuum, at 0 K, with the film strained to the substrate. Indices are on the axes of each space group's standard setting. Each crystal was relaxed beforehand in r²SCAN+rVV10 in VASP. The learned potential PET-MAD ranked its faces and endings, and with D3 chose the arrangement, and but for magnetic metals and some other magnets set the film's thinning and inner displacements and each slab's far face, which DFT holds as they are. r²SCAN+rVV10 in our DFT code (PAW, 480 eV, dipole correction) relaxed up to 6 Å on each side of the interface, and the same atoms of each slab alone, for up to three pairs of endings. The values are those of the pair with the highest work of separation less the cost of its two cuts, which is the potential's less what the bare slabs gain in DFT. Band edges are those of the unstrained bulk crystals in HSE06, plus any spin–orbit shift from r²SCAN in VASP, lined up by the atoms' potentials in each slab's middle, and followed to the interface along any field there.", "check_against_measurements": {"summary": "The barriers were compared with published measurements on 249 pairs, whatever face was measured and with a pair's two barriers related by its measured gap, and were 0.45 eV off for electrons and 0.53 for holes (root mean square), with the largest misses on wide gaps. Their differences between two substrates under one metal beat predicting none, though for electrons only narrowly without the gaps of over 5 eV, but those between two metals on one substrate didn't: they were 0.44 eV off against 0.38, though 70% of those measured at 0.2 eV or more had the right sign. The works were compared with those of 62 pairs, mostly from liquid drops on ceramics or glass and then raised by 28% (the median by which the solid metals' calculated surface energies exceed their liquids' measured surface tensions), and were 0.76 J/m² too high on average, most of all on nitrides, SiC and diamond, and their differences were worse than predicting none (1.04 against 0.54 J/m²). The dipole is unchecked. Where two metals' barriers were calculated to differ by 0.65 eV or more, the measured difference was typically a third of that, so a ranking of metals is the calculation's, and may not hold in real contacts. The 25 electron barriers that were calculated at 0.6 eV or less, with 1.5 eV or more for holes, were 0.5 eV too low on average. About a fifth of the library was added after this comparison: most of its magnets, ordered alloys and semimetals, every crystal of over 24 atoms, and those with Pr, Nd or a noble gas. Eleven electron barriers with those metals, seven of them Cr's, were then 0.77 eV off, or 0.43 without Cr on BN, which was 2.2 eV too low. Three more were stopped unfinished.", "properties": {"electron barrier": {"bar": "missed, with an error in a change of substrate of 0.63 eV, against a bar of 0.40 and 1.31 for predicting no change", "least_change_taken_as_resolved": "0.65 eV"}, "hole barrier": {"bar": "missed, with an error in a change of substrate of 0.80 eV, against a bar of 0.40 and 1.71 for predicting no change", "least_change_taken_as_resolved": "0.8 eV"}}, "failed": {"a barrier's change between two metals on one substrate": "an error of 0.44 eV, against a bar of 0.40 and 0.38 for predicting no change", "work of separation": "an error in a change of 1.04 J/m², against a bar of 0.45 and 0.54 for predicting no change"}}, "known_limit": "Against measurements of liquid metals on crystals with a gap, this method's works of separation did worse than predicting no change. They are those of ideal, clean faces, and can be many times the measured ones, above all on diamond, SiC and nitrides.", "warnings": ["Nothing tests how far the two crystals would react in time, or whether this interface could be grown. Other faces, endings or oxygen contents can give very different values."], "caution": "Some of these results are doubtful; see the notes after them.", "substrate": {"formula": "ZrS2", "space_group": "P-3m1", "lattice_lengths_A": [3.678, 3.678, 5.856], "face": "(0001)", "cells_in_the_ending": 1, "outer_planes_before_relaxing": "S, Zr at 1.4 Å, S at 2.9 Å", "on_the_relaxed_bare_face": "each element's outermost atom lies at a depth of 0.0 Å for S and 1.4 Å for Zr", "hse06_gap_eV": 1.67, "r2scan_rvv10_gap_without_spin_orbit_coupling_eV": 1.17, "spin_orbit_coupling_included": true, "bare_ionisation_energy_eV": 6.84, "bare_electron_affinity_eV": 5.17}, "film": {"formula": "Mg", "space_group": "P6_3/mmc", "lattice_lengths_A": [3.142, 3.142, 5.236], "face": "(0001)", "cells_in_the_ending": 1, "outer_planes_before_relaxing": "Mg, Mg at 2.6 Å", "note": "The lattice lengths are the unstrained crystal's, and the bare levels the strained film's.", "bare_work_function_eV": 3.87}, "fit": "4 cells of Mg(0001) on 3 of ZrS₂(0001), with [2-1-10] along [1-100], in 35.1 Å² and 56 atoms; the film is strained by +1.4% and +1.4% in the plane and −0.6% along its normal", "values": {"electron_barrier_eV": 0.22, "hole_barrier_eV": 1.45, "work_of_separation_J_per_m2": 0.82, "shortest_distance_across_A": 2.45, "interface_dipole_eV": -1.51}, "standard_errors": {"electron_barrier_eV": 0.2, "hole_barrier_eV": 0.2, "interface_dipole_eV": 0.2}, "definitions": {"electron_barrier_eV": "The substrate's conduction edge less the Fermi level.", "hole_barrier_eV": "The Fermi level less the substrate's valence edge.", "work_of_separation_J_per_m2": "The energy to part the interface into two relaxed slabs, with the film still strained.", "shortest_distance_across_A": "The shortest distance between an atom of the substrate and one of the film.", "interface_dipole_eV": "How far joining raises the film's levels against the substrate's, from where a common vacuum level puts them.", "standard_errors": "Rough allowances for tied endings, a field in a slab, charge in r²SCAN's bands or a semimetal's gap on the k-mesh. They aren't statistical, and leave out the method's own error."}, "search": ["the learned potential PET-MAD, with D3's dispersion, relaxed 32 placings, and has a work of separation of 1.02 J/m² for this one", "ZrS₂ ends, before relaxing and in one cell of its face, in S, Zr at 1.4 Å, S at 2.9 Å", "Mg ends, before relaxing and in one cell of its face, in Mg, Mg at 2.6 Å"], "other_endings": [], "bonding": "shortest distance across 2.45 Å (Mg–S, the film's atom first); contacts within 1.17 times their covalent radii and 0.7 Å of both atoms' shortest: Mg–S 19.9 per nm² at 2.45–2.72 Å", "structure": {"cell_A": [[0.0, 6.37, 0.0], [-5.517, -3.185, 0.0], [0.0, 0.0, 46.08]], "symbols": "S Zr S S Zr S S Zr S S Zr S S Zr S S Zr S S Zr S S Zr S S Zr S S Zr S S Zr S S Zr S Mg Mg Mg Mg Mg Mg Mg Mg Mg Mg Mg Mg Mg Mg Mg Mg Mg Mg Mg Mg", "substrate_atoms": 36, "positions_from_the_learned_potential_A": [[-1.84, 1.05, 6.66], [-3.68, -0.01, 8.1], [-3.68, 2.12, 9.54], [-1.84, 1.06, 12.46], [-3.68, -0.0, 13.9], [-3.68, 2.12, 15.34], [-1.84, 1.06, 18.31], [-3.68, -0.0, 19.76], [-3.68, 2.12, 21.2], [-1.84, 1.08, 24.09], [-3.69, 0.01, 25.49], [-3.68, 2.14, 27.17], [-3.68, 4.24, 6.66], [-0.0, 6.36, 8.1], [-0.0, 2.12, 9.54], [-3.68, -2.12, 12.46], [0.0, 0.0, 13.9], [0.0, 2.12, 15.34], [-3.68, -2.12, 18.31], [0.0, 0.0, 19.76], [0.0, 2.12, 21.2], [-3.69, -2.1, 24.09], [-0.01, 0.03, 25.48], [-0.01, 2.14, 26.98], [-0.0, 4.24, 6.66], [-1.84, 3.17, 8.1], [-1.84, 5.3, 9.54], [0.0, 4.25, 12.46], [-1.84, 3.19, 13.9], [-1.84, 5.31, 15.34], [0.0, 4.25, 18.31], [-1.84, 3.19, 19.76], [-1.84, 5.31, 21.2], [-0.0, 4.26, 24.09], [-1.84, 3.2, 25.48], [-1.84, -1.04, 27.16], [-2.77, 0.57, 39.42], [-3.69, 2.16, 36.82], [-2.77, 0.57, 34.24], [-3.69, 2.16, 31.66], [-2.76, 0.55, 29.11], [-2.77, 3.75, 39.42], [-3.69, -1.02, 36.82], [-2.77, 3.75, 34.24], [-3.65, -1.02, 31.69], [-2.75, 3.75, 29.11], [-0.01, 2.16, 39.42], [-0.93, 3.75, 36.82], [-0.01, 2.16, 34.24], [-0.94, 3.78, 31.69], [-5.52, -1.03, 29.43], [-0.01, 5.35, 39.42], [-0.93, 0.57, 36.82], [-0.01, 5.35, 34.24], [-0.95, 0.54, 31.69], [-0.01, 5.35, 29.11]], "relaxed_positions_A": [[-1.84, 1.05, 6.66], [-3.68, -0.01, 8.1], [-3.68, 2.12, 9.54], [-1.84, 1.06, 12.46], [-3.68, 0.0, 13.9], [-3.68, 2.12, 15.34], [-1.84, 1.06, 18.31], [-3.68, 0.0, 19.76], [-3.68, 2.12, 21.2], [-1.85, 1.08, 24.08], [-3.7, 0.01, 25.49], [-3.68, 2.14, 27.16], [-3.68, 4.24, 6.66], [-0.0, 6.36, 8.1], [-0.0, 2.12, 9.54], [-3.68, -2.12, 12.46], [0.0, 0.0, 13.9], [0.0, 2.12, 15.34], [-3.68, -2.12, 18.31], [0.0, 0.0, 19.76], [0.0, 2.12, 21.2], [-3.68, -2.11, 24.08], [-0.0, 0.04, 25.49], [-0.0, 2.14, 27.01], [-0.0, 4.24, 6.66], [-1.84, 3.17, 8.1], [-1.84, 5.3, 9.54], [0.0, 4.25, 12.46], [-1.84, 3.19, 13.9], [-1.84, 5.31, 15.34], [0.0, 4.25, 18.31], [-1.84, 3.19, 19.76], [-1.84, 5.31, 21.2], [-0.01, 4.27, 24.08], [-1.82, 3.19, 25.49], [-1.84, -1.04, 27.15], [-2.76, 0.57, 39.48], [-3.68, 2.16, 36.88], [-2.76, 0.57, 34.3], [-3.69, 2.15, 31.72], [-2.77, 0.55, 29.14], [-2.76, 3.75, 39.48], [-3.68, -1.03, 36.88], [-2.76, 3.75, 34.3], [-3.65, -1.03, 31.75], [-2.75, 3.75, 29.14], [-0.0, 2.16, 39.48], [-0.92, 3.75, 36.88], [-0.0, 2.16, 34.3], [-0.94, 3.77, 31.75], [-5.52, -1.03, 29.46], [-0.0, 5.34, 39.48], [-0.92, 0.57, 36.88], [-0.0, 5.35, 34.3], [-0.94, 0.53, 31.76], [-0.02, 5.35, 29.14]], "largest_force_eV_per_A": 0.03}, "notes_on_the_results": {"warnings": ["The Fermi level has reached r²SCAN's own conduction band, whose carriers hold it back, so the barriers are less sure. The edges are read just behind the relaxed atoms."]}, "run_times": ["structure search with the learned potential PET-MAD and D3 (56 atoms): 48 s on 16 vCPUs (Intel Xeon).", "r²SCAN+rVV10 potentials and edges of a bulk crystal in our DFT code (3 atoms): 11 s on 16 vCPUs (Intel Xeon).", "HSE06 band edges of a bulk crystal in our DFT code (3 atoms): 8 s on 16 vCPUs (AMD EPYC).", "r²SCAN+rVV10 relaxation of a slab in our DFT code, 3 runs (20 to 56 atoms): 23 to 140 s each on 16 vCPUs (Intel Xeon).", "r²SCAN+rVV10 single point of a slab in our DFT code, 3 runs (20 to 56 atoms): 33 to 243 s each on 16 vCPUs (Intel Xeon)."]}